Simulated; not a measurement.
{"formula": "Nb2BeB", "space_group": "Amm2", "property": "orbital make-up of the electronic states", "method": {"name": "r²SCAN, with Löwdin's projections of the states", "program": "our DFT code", "known_error": "In our tests on 61 crystals, our DFT code and VASP agreed within 0.05 eV on a centre and 1 point on a share nine times in ten, but another choice of orbitals often changes a share by 10 to 60% of itself, and typically moves a centre by 0.1 eV, or by 0.3 for an early metal's d and 0.7 for a metal's p."}, "notes": ["Our DFT code projects the states on free atoms' orbitals, made orthogonal by Löwdin's method, and our own script averages over energy, so counts and shares are approximate.", "A shell's centre is the mean energy of the middle 80% of its filled states, over all its element's atoms, and its marks are the means around their 10% and 90% points. Its count includes its share of the bonds, so a formally empty shell has one too.", "Energies are from the Fermi level, and states are counted down to −17 eV. A shell may have gaps between its marks, so its centre is a mean and needn't be a level. Weight in a distant band can pull a mark far out, and the centre too.", "Densities of states are of both spins, and are converged to about 5%, except beside narrow peaks and in dips. Those at the Fermi level are averaged over about 0.1 eV, so beside a steep edge they take in its tail.", "The rest of the states lies in shells that aren't named, such as most elements' outer s, or in no orbital, as between the atoms. Most metals' empty p shells aren't projected on, so their neighbours' counts and shares take in part of that weight."], "structure": {"cell": {"a": 3.284, "b": 3.334, "c": 8.943}, "sites": [["Nb", "2a", 0, 0, 0], ["Nb", "2b", 0.5, 0, 0.2922], ["Be", "2a", 0, 0, 0.7064], ["B", "2b", 0.5, 0, 0.5796]], "relaxed_in": "r²SCAN", "starting_structure": "a guess, made by putting other elements into another crystal's structure, and relaxing or resizing it with learned potentials"}, "values": {"filled_shells": {"Nb 4d": {"electrons_per_atom": 4.0, "centre_eV": -1.96, "lower_mark_eV": -5.0, "upper_mark_eV": -0.5}, "B 2p": {"electrons_per_atom": 2.5, "centre_eV": -2.75, "lower_mark_eV": -4.9, "upper_mark_eV": -1.0}}, "states_at_the_fermi_level_per_eV_per_atom": 0.41, "mean_states_per_eV_per_atom_in_ranges_from_the_fermi_level": {"−1.5 to 0 eV": 0.83, "−0.3 to 0 eV": 0.51, "0 to 0.3 eV": 0.35, "0 to 1.5 eV": 0.26}, "shares_at_the_fermi_level_percent": {"Nb 4d": 83, "B 2p": 5, "the rest": 12}, "states_at_the_fermi_level_per_eV_per_atom_of_its_element": {"Nb 4d": 0.68, "B 2p": 0.084}}, "ground_state": {"method": "r²SCAN", "program": "our DFT code", "energy_above_hull_meV_per_atom": 0, "magnetic_order": "none"}, "notes_on_the_results": {"notes": ["Within 1.5 eV of the Fermi level the density of states, per eV and atom and averaged over about 0.1 eV, is highest (1.19) at −1.40 eV. It stays above half of that from −2.63 to −0.28 eV, which reaches beyond those 1.5 eV. Within 1.5 eV of the Fermi level it is lowest (0.16) at +0.80 eV."]}, "run_times": {"this_property": ["Our DFT code, r²SCAN single point with density of states (4 atoms, 11×11×11 k-mesh, 8,820-point k-mesh for the density of states): 14 s on 16 vCPUs (Intel Xeon)."]}}